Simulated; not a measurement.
{"property": "ideal tensile strength", "host": "NiAl3", "host_structure": "cementite-type", "load": "tension along [0 0 1]", "series": ["Ideal strengths of cementite-type NiAl3", "The ideal strength of cementite-type crystals in tension along [0 0 1]"], "definition": "The crystal is stretched along [0 0 1], which is z, with its atoms and the other five stresses relaxed. The x axis is along [1 0 0]. The ideal strength is the first peak of the true stress against the engineering strain, along a path that keeps the cell's periodicity and the symmetry that the load leaves. It is an upper bound for a crystal with no defects, and real ones usually fail far below it.", "method": "r²SCAN, PBEsol and RPBE each relaxed the crystal and followed its own path, in VASP 6.6.1 (a patched build), in a cell of 16 atoms with 432 k-points and Methfessel–Paxton smearing of 0.2 eV. All values are from plane waves to 600 eV and the PAW datasets Ni_sv_GW and Al. Stresses were corrected for the basis's Pulay stress. An optimiser of ours relaxed whatever the load's symmetry leaves free, until what was left should change the stress by about 1% or 0.02 GPa, though a point, even the peak, can be some 6% high where the crystal is about to give way. The highest point was then nudged, within that symmetry, and relaxed again more tightly. A fall of under 2% or 0.12 GPa isn't counted as a peak. The peak is the highest calculated point, so its strain can be off by half a step, and its stress can be about 2% low. The runs had no spin, and at the highest stress a start from parallel moments found no lower state. r²SCAN's path was tested near its highest stress, and further back if it was unstable there. The test took the phonons by finite displacements (Phonopy), at Γ alone, and long waves in every direction from the elastic constants under that stress. It misses instabilities at other wavevectors, and any that has healed by that strain. Wavevectors are in the conventional cell's reciprocal vectors. There is no spin–orbit coupling, zero-point motion or temperature.", "known_errors": "On the cases calculated so far, the main method missed its check against published measurements, most of them taken from abstracts or at second hand: the limit in tension should be at least the strength of the best whiskers, nanowires and sheets, and was 2.4 times that at the median of 31 axes. But it was over 10% below in 5, mostly fcc metals along [1 1 0], whose measurements are themselves doubtful. Over all, the order was right in 84% of the pairs whose measurements differ by over 30%. In a sample of cases, a finer k-mesh with less smearing moved most peaks by under 1%, but several metals' by up to 7%. Where a curve pauses, the mesh can also decide whether that pause counts as the first peak, and so change the value severalfold. Single points in a second code, our DFT code, on the same structures gave most peak stresses within 2%, and all over 1 GPa within 6%. A metal's first slope is less certain than its peak. ", "peak_stress_GPa": {"r2SCAN": 11.7, "PBEsol": 9.88, "RPBE": 8.75}, "agreement": "The methods span 2.95 GPa, or 29% of their mean size.", "strain_at_the_peak_percent": {"r2SCAN": 15.0, "PBEsol": 15.0, "RPBE": 15.0}, "how_the_path_ends": {"r2SCAN, PBEsol and RPBE": "The stress passes through a smooth peak."}, "earlier_instability": "In r²SCAN no tested phonon or long wave is clearly unstable at a strain of 13.8%, where the stress is 99% of its highest.", "peak_stress_over_modulus_under_this_load_r2SCAN": 0.074, "unstrained_crystal": {"space_group": "Pnma (62)", "conventional_cell_to_which_the_indices_refer": {"r2SCAN": {"a_ang": 6.576, "b_ang": 7.302, "c_ang": 4.758}, "PBEsol": {"a_ang": 6.574, "b_ang": 7.325, "c_ang": 4.777}, "RPBE": {"a_ang": 6.663, "b_ang": 7.445, "c_ang": 4.846}}, "modulus_under_this_load_from_the_elastic_constants_r2SCAN_GPa": 158, "the_same_from_a_parabola_through_the_path's_first_three_points_r2SCAN_GPa": 160, "structure_r2SCAN": {"cell_ang": [[6.576, 0.0, 0.0], [0.0, 7.302, 0.0], [0.0, 0.0, 4.758]], "atoms_ang": ["Ni 5.723 1.825 4.492", "Ni 4.142 5.476 2.113", "Ni 0.853 5.476 0.266", "Ni 2.435 1.825 2.645", "Al 0.062 1.825 1.980", "Al 3.227 5.476 4.359", "Al 6.515 5.476 2.777", "Al 3.350 1.825 0.399", "Al 1.123 0.413 4.118", "Al 2.166 6.889 1.740", "Al 5.454 4.064 0.639", "Al 4.411 3.238 3.018", "Al 5.454 6.889 0.639", "Al 4.411 0.413 3.018", "Al 1.123 3.238 4.118", "Al 2.166 4.064 1.740"]}}, "path_r2SCAN": {"columns": ["strain_percent", "stress_GPa", "energy_meV_per_atom", "volume_change_percent", "strain_along_x_percent", "strain_along_y_percent", "the_Ni–Al_bond_that_stretches_most_ang"], "rows": ["0.0 | -0.02 | 0.0 | 0.0 | 0.0 | 0.0 | 2.673", "1.0 | 1.52 | 0.7 | 0.5 | -0.3 | -0.3 | 2.705", "2.5 | 3.6 | 4.1 | 1.1 | -0.7 | -0.6 | 2.752", "5.0 | 6.61 | 15.3 | 2.3 | -1.4 | -1.2 | 2.837", "7.5 | 9.22 | 32.4 | 3.5 | -1.9 | -1.8 | 2.932", "10.0 | 10.3 | 53.4 | 4.4 | -2.5 | -2.6 | 3.039", "12.5 | 11.0 | 75.7 | 5.5 | -3.2 | -3.2 | 3.16", "13.8 | 11.5 | 87.5 | 6.0 | -3.5 | -3.4 | 3.221", "15.0 | 11.7 | 99.6 | 6.5 | -3.9 | -3.6 | 3.284", "16.2 | 11.4 | 111.4 | 6.9 | -4.4 | -3.9 | 3.353", "17.5 | 11.2 | 122.9 | 7.2 | -4.8 | -4.1 | 3.416"]}, "tests_of_stability_r2SCAN": {"columns": ["strain_percent", "lowest_phonon", "stiffness_of_the_softest_long_wave_GPa"], "rows": ["13.8 | 1.89 THz at Γ | 17.2"]}, "path_PBEsol_strain_percent_and_stress_GPa": "0.0 0.01; 1.0 1.42; 2.5 3.22; 5.0 6.05; 7.5 8.2; 10.0 8.88; 12.5 9.59; 13.8 9.88; 15.0 9.88; 17.5 9.64", "path_RPBE_strain_percent_and_stress_GPa": "0.0 -0.01; 1.0 1.28; 2.5 2.87; 5.0 5.4; 7.5 7.42; 10.0 8.0; 12.5 8.56; 15.0 8.75; 17.5 8.49", "at_the_highest_stress_r2SCAN": {"space_group": "Pnma (62)", "stresses_xx_yy_zz_yz_xz_xy_GPa_tension_positive": [0.01, 0.01, 11.7, 0.0, 0.0, 0.0], "bonds_in_the_cell_with_their_lengths_unstrained_and_here_ang": ["4 Ni–Al: 2.67 to 3.28", "8 Al–Al: 2.73 to 3.02", "8 Al–Al: 2.77 to 3.00", "4 Al–Al: 2.71 to 2.89", "8 Al–Al: 2.83 to 2.92", "4 Ni–Al: 2.43 to 2.50", "8 Ni–Al: 2.43 to 2.49", "2 more sets", "8 Al–Al: 2.87 to 2.78", "4 Ni–Al: 2.46 to 2.36", "4 Al–Al: 2.82 to 2.69"], "structure": {"cell_ang": [[6.319, 0.0, 0.0], [0.0, 7.04, 0.0], [0.0, 0.0, 5.471]], "atoms_ang": ["Ni 5.469 1.760 5.289", "Ni 4.009 5.280 2.553", "Ni 0.850 5.280 0.183", "Ni 2.310 1.760 2.918", "Al 0.078 1.760 2.138", "Al 3.081 5.280 4.874", "Al 6.241 5.280 3.333", "Al 3.238 1.760 0.598", "Al 1.091 0.413 4.621", "Al 2.069 6.626 1.886", "Al 5.228 3.933 0.850", "Al 4.250 3.107 3.586", "Al 5.228 6.626 0.850", "Al 4.250 0.413 3.586", "Al 1.091 3.107 4.621", "Al 2.069 3.933 1.886"]}}, "run_times": ["r²SCAN relaxation of the crystal, in VASP (16 atoms): 3,705 s on 32 vCPUs (AMD EPYC).", "r²SCAN relaxations along the path, in VASP, 4 runs (16 atoms): 1,006 to 1,539 s each on 32 vCPUs (AMD EPYC, Intel Xeon).", "r²SCAN single point at the peak, and a trial of moments, in VASP (16 atoms): 1,008 s on 32 vCPUs (AMD EPYC).", "r²SCAN phonons and stiffness of the unstrained crystal, in VASP (16 atoms): 7,129 s on 32 vCPUs (AMD EPYC).", "r²SCAN phonons and stiffness of the strained crystal, in VASP (16 atoms): 9,929 s on 32 vCPUs (AMD EPYC).", "PBEsol relaxation of the crystal, in VASP (16 atoms): 591 s on 32 vCPUs (AMD EPYC).", "PBEsol relaxations along the path, in VASP, 2 runs (16 atoms): 240 to 1,251 s each on 32 vCPUs (Intel Xeon).", "RPBE relaxation of the crystal, in VASP (16 atoms): 1,046 s on 32 vCPUs (AMD EPYC).", "RPBE relaxations along the path, in VASP, 3 runs (16 atoms): 423 to 1,480 s each on 32 vCPUs (AMD EPYC)."]}